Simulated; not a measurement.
{"series": "Ordered monolayers: R = pentafluorophenyl; bare Co(0001); 2.72 molecules per nm²", "what_changes": "the head", "about": "These values are gathered from the members' own records, and the series may have further members that aren't given here. A pair of members is compared in the methods that have both. The methods disagree on it if two put it in opposite orders, each by more than any stated margin, and it's otherwise too close to tell if one is within that margin. Signs are counted likewise. A percentage is null where the mean size is within the margin. Agreement between methods doesn't show that they're right.", "quantities": [{"quantity": "the energy of the equation, per molecule, in eV", "methods_and_checks": ["Plane-wave PAW DFT in VASP 6.6.1, at 0 K with no vibrations. rev-vdW-DF2 relaxed the structures, and r²SCAN+rVV10, optB88-vdW and BEEF-vdW are single points on those. These calculations missed our marks against measured monolayers, as their changes of work function are off by 69 to 87%, mostly too negative, and their energies are unchecked. A second, harder search of 55 random layers found a packing over 0.1 eV lower for 3 of them, by up to 0.3 eV (16%). It moved their changes of work function, which depend strongly on the packing, by about 0.14 eV (12%) on average, and by up to 1.6 eV."], "members": [{"member": "R–COOH → RCOO* + ½ H₂", "note": "A ring has leant over, and binds the metal through its own carbons, so its values are unlike an upright layer's, which in BEEF-vdW is often the lower.", "rev-vdW-DF2": -1.46, "r²SCAN+rVV10": -1.4, "optB88-vdW": -1.52, "BEEF-vdW": -0.49}, {"member": "R–SH → RS* + ½ H₂", "note": "A ring has leant over, and binds the metal through its own carbons, so its values are unlike an upright layer's, which in BEEF-vdW is often the lower. Another packing fell 0.59 eV a molecule lower in rev-vdW-DF2, as its S–C bond parted, so this layer may not last.", "rev-vdW-DF2": -2.13, "optB88-vdW": -2.03, "BEEF-vdW": -1.06}]}, {"quantity": "the change of work function, in eV", "methods_and_checks": ["Plane-wave PAW DFT in VASP 6.6.1, at 0 K with no vibrations. rev-vdW-DF2 relaxed the structures, and r²SCAN+rVV10, optB88-vdW and BEEF-vdW are single points on those. These calculations missed our marks against measured monolayers, as their changes of work function are off by 69 to 87%, mostly too negative, and their energies are unchecked. A second, harder search of 55 random layers found a packing over 0.1 eV lower for 3 of them, by up to 0.3 eV (16%). It moved their changes of work function, which depend strongly on the packing, by about 0.14 eV (12%) on average, and by up to 1.6 eV."], "members": [{"member": "R–COOH → RCOO* + ½ H₂", "note": "A ring has leant over, and binds the metal through its own carbons, so its values are unlike an upright layer's, which in BEEF-vdW is often the lower.", "rev-vdW-DF2": 0.77, "r²SCAN+rVV10": 0.73, "optB88-vdW": 0.85, "BEEF-vdW": 1.01}, {"member": "R–SH → RS* + ½ H₂", "note": "A ring has leant over, and binds the metal through its own carbons, so its values are unlike an upright layer's, which in BEEF-vdW is often the lower. Another packing fell 0.59 eV a molecule lower in rev-vdW-DF2, as its S–C bond parted, so this layer may not last.", "rev-vdW-DF2": 0.25, "optB88-vdW": 0.32, "BEEF-vdW": 0.51}]}]}